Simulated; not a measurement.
{"material": "Pmmm KAuO₂(011) on F-43m TbNiSb(110)", "family": "junctions of semiconductors and insulators", "design": {"substrate": "TbNiSb", "film": "KAuO2", "fit": 1}, "method": "One abrupt interface between two stoichiometric slabs in vacuum, at 0 K, with the film strained to the substrate. Indices are on the axes of each space group's standard setting. Each crystal was relaxed beforehand in r²SCAN+rVV10 in VASP. The learned potential PET-MAD ranked its faces and endings, and with D3 chose the arrangement, and but for magnetic metals and some other magnets set the film's thinning and inner displacements and each slab's far face, which DFT holds as they are. r²SCAN+rVV10 in our DFT code (PAW, 480 eV, dipole correction) relaxed up to 6 Å on each side of the interface, and the same atoms of each slab alone, for up to three pairs of endings. The values are those of the pair with the highest work of separation less the cost of its two cuts, which is the potential's less what the bare slabs gain in DFT. Band edges are those of the unstrained bulk crystals in HSE06, plus any spin–orbit shift from r²SCAN in VASP, lined up by the atoms' potentials in each slab's middle, and followed to the interface along any field there.", "check_against_measurements": {"summary": "The valence offsets were compared with published measurements on 103 pairs, whatever face was measured, and the conduction offsets on 40, many of them derived from measured gaps. They were 0.91 and 0.93 eV off (root mean square). Half of the valence offsets were within 0.38 eV, but 19 missed by over 1 eV, and the worst by 3.9 eV. Sorted afterwards, those with a face that is said to be made neutral by a partly filled plane, or with a warning of a field, did no better than predicting no change, and those with a gap of over 6 eV were about 1.2 eV off. The work and the dipole are unchecked. About a fifth of the library was added after this comparison: most of its magnets, ordered alloys and semimetals, every crystal of over 24 atoms, and those with Pr, Nd or a noble gas.", "properties": {"valence offset": {"bar": "missed, with a mean error in a change of 0.92 eV, against a bar of 0.35 and 1.76 for predicting no change", "least_change_taken_as_resolved": "0.95 eV"}, "conduction offset": {"bar": "missed, with a mean error in a change of 0.70 eV, against a bar of 0.35 and 1.42 for predicting no change", "least_change_taken_as_resolved": "0.95 eV"}}}, "known_limit": "Where our DFT code holds a lanthanide's 4f shell in the core, it uses pslibrary's PAW files with an added f projector. That projector was set by agreement with VASP, so a repeat in VASP isn't wholly independent.", "warnings": ["The 4f electrons of Tb are held in the core, as for a trivalent atom, by pslibrary's PAW files with an added f projector that was set by agreement with VASP.", "Nothing tests how far the two crystals would react in time, or whether this interface could be grown. Other faces, endings or oxygen contents can give very different values."], "caution": "Some of these results are doubtful; see the notes after them.", "substrate": {"formula": "TbNiSb", "space_group": "F-43m", "lattice_lengths_A": [6.316, 6.316, 6.316], "face": "(110)", "cells_in_the_ending": 1, "outer_planes_before_relaxing": "TbNiSb, TbNiSb at 2.2 Å", "on_the_relaxed_bare_face": "each element's outermost atom lies at a depth of 0.0 Å for Sb, 0.1 Å for Tb and 0.3 Å for Ni", "hse06_gap_eV": 0.45, "r2scan_rvv10_gap_without_spin_orbit_coupling_eV": 0.43, "spin_orbit_coupling_included": true, "bare_ionisation_energy_eV": 3.86, "bare_electron_affinity_eV": 3.41}, "film": {"formula": "KAuO2", "space_group": "Pmmm", "lattice_lengths_A": [3.025, 3.519, 5.806], "face": "(011)", "cells_in_the_ending": 1, "outer_planes_before_relaxing": "O, KAu at 0.7 Å, O at 1.4 Å", "on_the_relaxed_bare_face": "each element's outermost atom lies at a depth of 0.0 Å for O, 0.4 Å for Au and 0.5 Å for K", "note": "The lattice lengths are the unstrained crystal's, and the bare levels the strained film's.", "hse06_gap_eV": 2.9, "r2scan_rvv10_gap_without_spin_orbit_coupling_eV": 1.52, "spin_orbit_coupling_included": true, "bare_ionisation_energy_eV": 6.05, "bare_electron_affinity_eV": 3.15}, "fit": "4 cells of KAuO₂(011) on 3 of TbNiSb(110), with [100] along [001], in 84.6 Å² and 218 atoms; the film is strained by +4.4% and −1.3% in the plane and −0.2% along its normal", "values": {"valence_offset_eV": -1.86, "conduction_offset_eV": 0.59, "work_of_separation_J_per_m2": 1.72, "shortest_distance_across_A": 2.08, "interface_dipole_eV": 0.33, "alignment": "straddling (type I), with the lower conduction edge in TbNiSb and the higher valence edge in TbNiSb"}, "standard_errors": {}, "definitions": {"valence_offset_eV": "The film's valence edge less the substrate's.", "conduction_offset_eV": "The film's conduction edge less the substrate's.", "work_of_separation_J_per_m2": "The energy to part the interface into two relaxed slabs, with the film still strained.", "shortest_distance_across_A": "The shortest distance between an atom of the substrate and one of the film.", "interface_dipole_eV": "How far joining raises the film's levels against the substrate's, from where a common vacuum level puts them."}, "search": ["the learned potential PET-MAD, with D3's dispersion, relaxed 32 placings, and has a work of separation of 1.71 J/m² for this one", "TbNiSb ends, before relaxing and in one cell of its face, in TbNiSb, TbNiSb at 2.2 Å", "KAuO₂ ends, before relaxing and in one cell of its face, in O, KAu at 0.7 Å, O at 1.4 Å", "the potential has no spin, and was given Y in place of Tb"], "other_endings": [], "bonding": "shortest distance across 2.08 Å (O–Ni, the film's atom first); contacts within 1.17 times their covalent radii and 0.7 Å of both atoms' shortest: O–Ni 1.2 per nm² at 2.08 Å, O–Sb 1.2 per nm² at 2.15 Å, O–Tb 5.9 per nm² at 2.16–2.37 Å, Au–Ni 1.2 per nm² at 2.70 Å, K–Ni 1.2 per nm² at 3.75 Å, K–Sb 2.4 per nm² at 3.79–3.81 Å", "structure": {"cell_A": [[0.0, 6.316, 0.0], [-13.398, 0.0, 0.0], [0.0, 0.0, 60.48]], "symbols": "Tb Ni Sb Tb Ni Sb Tb Ni Sb Tb Ni Sb Tb Ni Sb Tb Ni Sb Tb Ni Sb Tb Ni Sb Tb Ni Sb Tb Ni Sb Tb Ni Sb Tb Ni Sb Tb Ni Sb Tb Ni Sb Tb Ni Sb Tb Ni Sb Tb Ni Sb Tb Ni Sb Tb Ni Sb Tb Ni Sb Tb Ni Sb Tb Ni Sb Tb Ni Sb Tb Ni Sb Tb Ni Sb Tb Ni Sb Tb Ni Sb Tb Ni Sb Tb Ni Sb Tb Ni Sb O K Au O O K Au O O K Au O O K Au O O K Au O O K Au O O K Au O O K Au O O K Au O O K Au O O K Au O O K Au O O K Au O O K Au O O K Au O O K Au O O K Au O O K Au O O K Au O O K Au O O K Au O O K Au O O K Au O O K Au O O K Au O O K Au O O K Au O O K Au O O K Au O O K Au O O K Au O O K Au O", "substrate_atoms": 90, "positions_from_the_learned_potential_A": [[-6.7, 3.2, 7.82], [-8.94, 1.51, 8.01], [-6.7, 0.06, 7.76], [-8.93, 6.31, 10.07], [-6.7, 4.71, 10.06], [-8.93, 3.17, 10.04], [-6.7, 3.16, 12.29], [-8.93, 1.58, 12.29], [-6.7, 0.0, 12.29], [-8.93, 0.0, 14.53], [-6.7, 4.74, 14.53], [-8.93, 3.16, 14.53], [-6.7, 3.16, 16.76], [-8.93, 1.58, 16.76], [-6.7, 0.0, 16.76], [-8.93, 0.0, 18.99], [-6.7, 4.74, 18.99], [-8.93, 3.16, 18.99], [-6.7, 3.16, 21.22], [-8.93, 1.58, 21.22], [-6.7, 0.0, 21.22], [-8.93, 6.31, 23.46], [-6.7, 4.75, 23.43], [-8.94, 3.14, 23.42], [-6.74, 3.12, 25.63], [-8.94, 1.51, 25.76], [-6.74, 6.31, 25.74], [-9.01, 0.16, 28.26], [-6.68, 4.6, 27.74], [-8.95, 3.28, 27.85], [-2.24, 3.2, 7.82], [-4.47, 1.51, 8.01], [-2.23, 0.06, 7.76], [-4.47, 6.31, 10.07], [-2.23, 4.71, 10.06], [-4.47, 3.17, 10.04], [-2.23, 3.16, 12.29], [-4.47, 1.58, 12.29], [-2.23, 0.0, 12.29], [-4.47, 0.0, 14.53], [-2.23, 4.74, 14.53], [-4.47, 3.16, 14.53], [-2.23, 3.16, 16.76], [-4.47, 1.58, 16.76], [-2.23, 0.0, 16.76], [-4.47, 0.0, 18.99], [-2.23, 4.74, 18.99], [-4.47, 3.16, 18.99], [-2.23, 3.16, 21.22], [-4.47, 1.58, 21.22], [-2.23, 0.0, 21.22], [-4.46, 6.31, 23.47], [-2.23, 4.75, 23.42], [-4.47, 3.15, 23.44], [-2.19, 3.13, 25.6], [-4.47, 1.59, 25.72], [-2.21, 0.02, 25.79], [-4.56, 0.08, 27.96], [-2.26, 4.6, 27.69], [-4.45, 3.3, 27.76], [-11.17, 3.2, 7.82], [-0.0, 1.51, 8.01], [-11.16, 0.06, 7.76], [-13.4, 6.31, 10.07], [-11.17, 4.71, 10.06], [-0.0, 3.17, 10.04], [-11.16, 3.16, 12.29], [0.0, 1.58, 12.29], [-11.16, 0.0, 12.29], [0.0, 0.0, 14.53], [-11.16, 4.74, 14.53], [0.0, 3.16, 14.53], [-11.16, 3.16, 16.76], [0.0, 1.58, 16.76], [-11.16, 0.0, 16.76], [0.0, 0.0, 18.99], [-11.16, 4.74, 18.99], [0.0, 3.16, 18.99], [-11.16, 3.16, 21.22], [0.0, 1.58, 21.22], [-11.16, 0.0, 21.22], [-0.0, 0.0, 23.48], [-11.16, 4.75, 23.42], [-13.38, 3.15, 23.42], [-11.15, 3.14, 25.65], [-13.37, 1.58, 25.73], [-11.15, 6.31, 25.69], [-13.15, 0.23, 28.22], [-11.14, 4.69, 27.8], [-13.39, 3.38, 27.83], [-1.03, 0.99, 52.72], [-9.81, 5.73, 52.18], [-13.23, 5.73, 52.29], [-12.03, 0.99, 51.82], [-9.57, 1.0, 49.83], [-11.8, 5.73, 49.27], [-1.75, 5.74, 49.19], [-0.63, 1.0, 48.57], [-11.37, 1.0, 46.94], [-0.24, 5.74, 46.24], [-10.29, 5.74, 46.24], [-2.5, 1.0, 45.54], [-13.17, 1.0, 43.94], [-2.04, 5.74, 43.24], [-12.09, 5.74, 43.24], [-11.0, 1.0, 42.53], [-1.57, 1.0, 40.94], [-10.54, 5.74, 40.23], [-0.49, 5.74, 40.23], [-12.8, 1.0, 39.53], [-10.07, 1.0, 37.93], [-12.34, 5.74, 37.23], [-2.29, 5.74, 37.23], [-1.2, 1.0, 36.53], [-12.01, 0.97, 34.78], [-0.81, 5.76, 34.24], [-10.84, 5.68, 34.29], [-9.71, 0.92, 33.64], [-0.59, 0.49, 30.24], [-2.95, 5.8, 31.25], [-12.73, 5.27, 30.8], [-11.15, 6.09, 29.24], [-7.73, 0.99, 52.72], [-3.12, 5.73, 52.18], [-6.54, 5.73, 52.29], [-5.33, 0.99, 51.82], [-2.87, 1.0, 49.83], [-5.1, 5.73, 49.27], [-8.45, 5.74, 49.19], [-7.33, 1.0, 48.57], [-4.67, 1.0, 46.94], [-6.94, 5.74, 46.24], [-3.59, 5.74, 46.24], [-9.2, 1.0, 45.54], [-6.47, 1.0, 43.94], [-8.74, 5.74, 43.24], [-5.39, 5.74, 43.24], [-4.3, 1.0, 42.53], [-8.27, 1.0, 40.94], [-3.84, 5.74, 40.23], [-7.19, 5.74, 40.23], [-6.1, 1.0, 39.53], [-3.37, 1.0, 37.93], [-5.64, 5.74, 37.23], [-8.99, 5.74, 37.23], [-7.9, 1.0, 36.53], [-5.27, 1.02, 34.79], [-7.48, 5.72, 34.33], [-4.14, 5.77, 34.17], [-3.09, 1.04, 33.4], [-7.53, 0.67, 29.85], [-9.42, 4.86, 31.36], [-6.36, 5.39, 30.29], [-4.57, 1.76, 29.27], [-1.03, 4.15, 52.72], [-9.81, 2.57, 52.18], [-13.23, 2.57, 52.29], [-12.03, 4.15, 51.82], [-9.57, 4.16, 49.83], [-11.8, 2.57, 49.27], [-1.75, 2.58, 49.19], [-0.63, 4.16, 48.57], [-11.37, 4.15, 46.94], [-0.24, 2.58, 46.24], [-10.29, 2.58, 46.24], [-2.5, 4.16, 45.54], [-13.17, 4.15, 43.94], [-2.04, 2.58, 43.24], [-12.09, 2.58, 43.24], [-11.0, 4.16, 42.53], [-1.57, 4.15, 40.94], [-10.54, 2.58, 40.23], [-0.49, 2.58, 40.23], [-12.8, 4.16, 39.53], [-10.07, 4.15, 37.93], [-12.34, 2.58, 37.23], [-2.29, 2.58, 37.23], [-1.2, 4.16, 36.53], [-11.95, 4.1, 34.91], [-0.76, 2.7, 34.13], [-10.81, 2.53, 34.29], [-9.65, 4.12, 33.8], [-0.78, 4.55, 31.87], [-2.72, 2.74, 31.12], [-12.92, 2.18, 30.64], [-11.69, 3.65, 31.17], [-7.73, 4.15, 52.72], [-3.12, 2.57, 52.18], [-6.54, 2.57, 52.29], [-5.33, 4.15, 51.82], [-2.87, 4.16, 49.83], [-5.1, 2.57, 49.27], [-8.45, 2.58, 49.19], [-7.33, 4.16, 48.57], [-4.67, 4.15, 46.94], [-6.94, 2.58, 46.24], [-3.59, 2.58, 46.24], [-9.2, 4.16, 45.54], [-6.47, 4.15, 43.94], [-8.74, 2.58, 43.24], [-5.39, 2.58, 43.24], [-4.3, 4.16, 42.53], [-8.27, 4.15, 40.94], [-3.84, 2.58, 40.23], [-7.19, 2.58, 40.23], [-6.1, 4.16, 39.53], [-3.37, 4.15, 37.93], [-5.64, 2.58, 37.23], [-8.99, 2.58, 37.23], [-7.9, 4.16, 36.53], [-5.23, 4.2, 34.87], [-7.48, 2.58, 34.15], [-4.16, 2.61, 34.16], [-3.06, 4.19, 33.5], [-7.7, 3.0, 31.56], [-9.88, 1.78, 31.19], [-6.31, 2.31, 30.41], [-5.2, 3.89, 30.85]], "relaxed_positions_A": [[-6.7, 3.2, 7.82], [-8.94, 1.51, 8.01], [-6.7, 0.06, 7.76], [-8.93, 6.31, 10.07], [-6.7, 4.71, 10.06], [-8.93, 3.17, 10.04], [-6.7, 3.16, 12.29], [-8.93, 1.58, 12.29], [-6.7, 0.0, 12.29], [-8.93, 0.0, 14.53], [-6.7, 4.74, 14.53], [-8.93, 3.16, 14.53], [-6.7, 3.16, 16.76], [-8.93, 1.58, 16.76], [-6.7, 0.0, 16.76], [-8.93, 0.0, 18.99], [-6.7, 4.74, 18.99], [-8.93, 3.16, 18.99], [-6.7, 3.16, 21.22], [-8.93, 1.58, 21.22], [-6.7, 0.0, 21.22], [-8.93, 6.31, 23.45], [-6.7, 4.74, 23.43], [-8.94, 3.15, 23.42], [-6.74, 3.13, 25.65], [-8.95, 1.52, 25.71], [-6.76, 6.31, 25.73], [-8.98, 0.18, 28.23], [-6.68, 4.62, 27.74], [-8.95, 3.32, 27.83], [-2.24, 3.2, 7.82], [-4.47, 1.51, 8.01], [-2.23, 0.06, 7.76], [-4.47, 6.31, 10.07], [-2.23, 4.71, 10.06], [-4.47, 3.17, 10.04], [-2.23, 3.16, 12.29], [-4.47, 1.58, 12.29], [-2.23, 0.0, 12.29], [-4.47, 0.0, 14.53], [-2.23, 4.74, 14.53], [-4.47, 3.16, 14.53], [-2.23, 3.16, 16.76], [-4.47, 1.58, 16.76], [-2.23, 0.0, 16.76], [-4.47, 0.0, 18.99], [-2.23, 4.74, 18.99], [-4.47, 3.16, 18.99], [-2.23, 3.16, 21.22], [-4.47, 1.58, 21.22], [-2.23, 0.0, 21.22], [-4.46, 6.32, 23.49], [-2.23, 4.74, 23.43], [-4.47, 3.16, 23.45], [-2.21, 3.13, 25.64], [-4.48, 1.6, 25.72], [-2.19, 0.02, 25.79], [-4.57, 0.08, 27.93], [-2.26, 4.62, 27.72], [-4.47, 3.29, 27.79], [-11.17, 3.2, 7.82], [-0.0, 1.51, 8.01], [-11.16, 0.06, 7.76], [-13.4, 6.31, 10.07], [-11.17, 4.71, 10.06], [-0.0, 3.17, 10.04], [-11.16, 3.16, 12.29], [0.0, 1.58, 12.29], [-11.16, 0.0, 12.29], [0.0, 0.0, 14.53], [-11.16, 4.74, 14.53], [0.0, 3.16, 14.53], [-11.16, 3.16, 16.76], [0.0, 1.58, 16.76], [-11.16, 0.0, 16.76], [0.0, 0.0, 18.99], [-11.16, 4.74, 18.99], [0.0, 3.16, 18.99], [-11.16, 3.16, 21.22], [0.0, 1.58, 21.22], [-11.16, 0.0, 21.22], [-0.01, 0.0, 23.48], [-11.16, 4.75, 23.44], [-13.39, 3.16, 23.43], [-11.15, 3.09, 25.64], [-13.38, 1.57, 25.69], [-11.14, 6.28, 25.68], [-13.05, 0.31, 28.29], [-11.14, 4.69, 27.76], [-13.38, 3.45, 27.79], [-1.04, 1.01, 52.67], [-9.82, 5.75, 52.13], [-13.24, 5.75, 52.23], [-12.03, 1.01, 51.77], [-9.57, 1.02, 49.78], [-11.81, 5.75, 49.22], [-1.76, 5.75, 49.14], [-0.64, 1.02, 48.52], [-11.37, 1.01, 46.89], [-0.24, 5.76, 46.19], [-10.29, 5.75, 46.19], [-2.51, 1.02, 45.49], [-13.17, 1.01, 43.89], [-2.04, 5.76, 43.18], [-12.09, 5.75, 43.18], [-11.01, 1.02, 42.48], [-1.58, 1.01, 40.88], [-10.54, 5.76, 40.18], [-0.49, 5.75, 40.18], [-12.81, 1.02, 39.48], [-10.08, 1.01, 37.88], [-12.34, 5.76, 37.18], [-2.29, 5.75, 37.18], [-1.21, 1.02, 36.47], [-11.98, 0.98, 34.79], [-0.8, 5.82, 34.2], [-10.82, 5.7, 34.27], [-9.69, 0.94, 33.63], [-0.62, 0.47, 30.27], [-3.0, 5.77, 31.21], [-12.78, 5.22, 30.84], [-11.09, 6.13, 29.25], [-7.74, 1.01, 52.67], [-3.12, 5.75, 52.13], [-6.54, 5.75, 52.23], [-5.33, 1.01, 51.77], [-2.88, 1.02, 49.78], [-5.11, 5.75, 49.22], [-8.46, 5.75, 49.14], [-7.34, 1.02, 48.52], [-4.68, 1.01, 46.89], [-6.94, 5.76, 46.19], [-3.59, 5.75, 46.19], [-9.21, 1.02, 45.49], [-6.48, 1.01, 43.89], [-8.74, 5.76, 43.18], [-5.39, 5.75, 43.18], [-4.31, 1.02, 42.48], [-8.28, 1.01, 40.88], [-3.84, 5.76, 40.18], [-7.19, 5.75, 40.18], [-6.11, 1.02, 39.48], [-3.38, 1.01, 37.88], [-5.64, 5.76, 37.18], [-8.99, 5.75, 37.18], [-7.91, 1.02, 36.47], [-5.26, 1.02, 34.8], [-7.47, 5.72, 34.23], [-4.14, 5.77, 34.16], [-3.08, 1.04, 33.4], [-7.55, 0.7, 29.88], [-9.45, 4.84, 31.29], [-6.36, 5.42, 30.3], [-4.61, 1.76, 29.29], [-1.04, 4.17, 52.67], [-9.82, 2.59, 52.13], [-13.24, 2.59, 52.23], [-12.03, 4.17, 51.77], [-9.57, 4.18, 49.78], [-11.81, 2.59, 49.22], [-1.76, 2.6, 49.14], [-0.64, 4.17, 48.52], [-11.37, 4.17, 46.89], [-0.24, 2.6, 46.19], [-10.29, 2.6, 46.19], [-2.51, 4.18, 45.49], [-13.17, 4.17, 43.89], [-2.04, 2.6, 43.18], [-12.09, 2.6, 43.18], [-11.01, 4.18, 42.48], [-1.58, 4.17, 40.88], [-10.54, 2.6, 40.18], [-0.49, 2.6, 40.18], [-12.81, 4.18, 39.48], [-10.08, 4.17, 37.88], [-12.34, 2.6, 37.18], [-2.29, 2.6, 37.18], [-1.21, 4.18, 36.47], [-11.93, 4.12, 34.9], [-0.74, 2.73, 34.05], [-10.8, 2.55, 34.27], [-9.64, 4.14, 33.76], [-0.84, 4.52, 31.9], [-2.74, 2.71, 31.08], [-12.92, 2.11, 30.78], [-11.72, 3.62, 31.29], [-7.74, 4.17, 52.67], [-3.12, 2.59, 52.13], [-6.54, 2.59, 52.23], [-5.33, 4.17, 51.77], [-2.88, 4.18, 49.78], [-5.11, 2.59, 49.22], [-8.46, 2.6, 49.14], [-7.34, 4.17, 48.52], [-4.68, 4.17, 46.89], [-6.94, 2.6, 46.19], [-3.59, 2.6, 46.19], [-9.21, 4.18, 45.49], [-6.48, 4.17, 43.89], [-8.74, 2.6, 43.18], [-5.39, 2.6, 43.18], [-4.31, 4.18, 42.48], [-8.28, 4.17, 40.88], [-3.84, 2.6, 40.18], [-7.19, 2.6, 40.18], [-6.11, 4.18, 39.48], [-3.38, 4.17, 37.88], [-5.64, 2.6, 37.18], [-8.99, 2.6, 37.18], [-7.91, 4.18, 36.47], [-5.22, 4.19, 34.85], [-7.48, 2.58, 34.14], [-4.15, 2.61, 34.15], [-3.05, 4.18, 33.49], [-7.71, 3.0, 31.61], [-9.87, 1.75, 31.15], [-6.31, 2.32, 30.46], [-5.19, 3.92, 30.86]], "largest_force_eV_per_A": 0.072}, "notes_on_the_results": {"warnings": ["The joined cell has rearranged, moving an atom of O in KAuO₂ by 2.1 Å, and another search could end elsewhere.", "The crystals have begun to react or mix, and the values include that. These atoms have lost at least half of their shortest bonds to their own crystal, and are bonded to the other: 1 O of KAuO₂ (from Au to Ni), 1 Au of KAuO₂ (from O to Ni), 1 O of KAuO₂ (from Au to Sb) and 1 Au of KAuO₂ (from O to Tb)."]}, "run_times": ["structure search with the learned potential PET-MAD and D3 (218 atoms): 794 s on 16 vCPUs (AMD EPYC).", "r²SCAN+rVV10 potentials and edges of a bulk crystal in our DFT code, 2 runs (3 to 4 atoms): 5 to 6 s each on 16 vCPUs (AMD EPYC).", "HSE06 band edges of a bulk crystal in our DFT code (3 atoms): 18 s on 16 vCPUs (AMD EPYC).", "HSE06 band edges of a bulk crystal in our DFT code (4 atoms): 8 s on 16 vCPUs (Intel Xeon).", "r²SCAN+rVV10 relaxation of a slab in our DFT code, 3 runs (90 to 218 atoms): 122 to 2,534 s each on 16 vCPUs (AMD EPYC, Intel Xeon).", "r²SCAN+rVV10 single point of a slab in our DFT code, 3 runs (90 to 218 atoms): 46 to 1,028 s each on 16 vCPUs (AMD EPYC)."]}